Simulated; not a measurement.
{"series": "Adsorption of substituted benzenes on amorphous HfO₂ with 6.7 OH per nm²", "what_changes": "the substituent", "about": "These values are gathered from the members' own records, and the series may have further members that aren't given here. A pair of members is compared in the methods that have both. The methods disagree on it if two put it in opposite orders, each by more than any stated margin, and it's otherwise too close to tell if one is within that margin. Signs are counted likewise. A percentage is null where the mean size is within the margin. Agreement between methods doesn't show that they're right.", "quantities": [{"quantity": "adsorption energy, in eV", "methods_and_checks": ["Plane-wave PAW DFT, with one adsorbate in a periodic slab's cell. A learned potential proposed the poses, r²SCAN+rVV10 relaxed the best, and the other functionals took its lowest structure, which they relaxed again on metals and left as it was elsewhere, so another form may be lower in them. Each value is for the lowest structure found in which the adsorbate stays whole, counted from the clean slab and the free adsorbate, and is negative for binding. A member that reacted in every start, or in effect in its lowest structure, is missing. Reactions weren't searched for and no barrier was calculated, so a member with no remark on a lower product may be only metastable too. Members can also differ in their cell, as each one's coverage shows, and unlike surfaces in their slab's thickness and in how fully they're ended."], "members": [{"member": "C6H6", "note": "0.8 per nm²; no bond to the surface, reaching below the outermost atoms; its class is unchecked against measurements", "r²SCAN+rVV10": -0.73, "rev-vdW-DF2": -0.59, "RPBE-D3": -0.77, "HSE06-D3": -0.89, "ωB97M-V": -0.77}, {"member": "aniline", "note": "0.8 per nm²; N bonded to the surface's Hf at 2.46 Å, hydrogen-bonded, reaching below the outermost atoms; its class is unchecked against measurements", "r²SCAN+rVV10": -1.37, "rev-vdW-DF2": -1.15, "RPBE-D3": -1.23, "HSE06-D3": -1.51, "ωB97M-V": -1.47}, {"member": "PhSH", "note": "0.8 per nm²; S bonded to the surface's Hf at 3.03 Å, reaching below the outermost atoms; its class is unchecked against measurements", "r²SCAN+rVV10": -1.06, "rev-vdW-DF2": -0.89, "RPBE-D3": -0.98, "HSE06-D3": -1.26, "ωB97M-V": -1.1}, {"member": "benzaldehyde", "note": "0.8 per nm²; O bonded to the surface's Hf at 2.36 Å, reaching below the outermost atoms; its class is unchecked against measurements", "r²SCAN+rVV10": -1.41, "rev-vdW-DF2": -1.15, "RPBE-D3": -1.16, "HSE06-D3": -1.47, "ωB97M-V": -1.48}], "agreement": {"margin": 0.05, "all methods": {"on_each_member's_sign": {"agree": 4, "disagree": 0}, "on_each_pair's_order": {"agree": 5, "disagree": 0, "too_close_to_tell": 1}}, "rev-vdW-DF2 against r²SCAN+rVV10": {"on_each_member's_sign": {"agree": 4, "disagree": 0}, "on_each_pair's_order": {"agree": 5, "disagree": 0, "too_close_to_tell": 1}, "mean_difference": 0.198, "mean_absolute_difference_as_percent_of_the_mean_size": 17.3, "mean_absolute_difference_in_changes_between_members_as_percent_of_their_mean_size": 17.4}, "RPBE-D3 against r²SCAN+rVV10": {"on_each_member's_sign": {"agree": 4, "disagree": 0}, "on_each_pair's_order": {"agree": 5, "disagree": 0, "too_close_to_tell": 1}, "mean_difference": 0.108, "mean_absolute_difference_as_percent_of_the_mean_size": 11.2, "mean_absolute_difference_in_changes_between_members_as_percent_of_their_mean_size": 39.6}, "HSE06-D3 against r²SCAN+rVV10": {"on_each_member's_sign": {"agree": 4, "disagree": 0}, "on_each_pair's_order": {"agree": 5, "disagree": 0, "too_close_to_tell": 1}, "mean_difference": -0.14, "mean_absolute_difference_as_percent_of_the_mean_size": 12.3, "mean_absolute_difference_in_changes_between_members_as_percent_of_their_mean_size": 18.7}, "ωB97M-V against r²SCAN+rVV10": {"on_each_member's_sign": {"agree": 4, "disagree": 0}, "on_each_pair's_order": {"agree": 5, "disagree": 0, "too_close_to_tell": 1}, "mean_difference": -0.0625, "mean_absolute_difference_as_percent_of_the_mean_size": 5.5, "mean_absolute_difference_in_changes_between_members_as_percent_of_their_mean_size": 8.9}}}]}